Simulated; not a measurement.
{"formula": "MgTaNi2", "space_group": "P4/mmm", "property": "Bader charges", "method": {"name": "r²SCAN, with Bader's analysis of the density", "program": "our DFT code", "known_error": "In our tests on over 100 crystals, our DFT code's and VASP's mean charges of an element differed by 0.01 e in the median, and by about 0.3 e at most, in perchlorates, where our DFT code's match a calculation with all the electrons."}, "notes": ["A Bader charge is not an oxidation state: in a salt it's usually smaller, and in an alloy it also counts how the atoms share the space.", "Our own script averages the atoms' charges, and gives any maximum of the density on a bond between two like atoms of a non-metal or metalloid to those atoms.", "Electrons between the atoms, as in an electride, count as an atom's unless the density has a maximum there.", "The values leave out spin–orbit coupling."], "structure": {"cell": {"a": 2.828, "c": 6.95}, "sites": [["Ta", "1a", 0, 0, 0], ["Ni", "2h", 0.5, 0.5, 0.2491], ["Mg", "1b", 0, 0, 0.5]], "relaxed_in": "r²SCAN", "starting_structure": "a guess, made by putting other elements into a known structure and scaling its cell"}, "values": {"mean_charges_e": {"Mg": 1.54, "Ta": 0.91, "Ni": -1.23}, "mean_basin_volumes_Å3": {"Ta": 14.3, "Ni": 17.9, "Mg": 5.5}}, "ground_state": {"method": "r²SCAN", "program": "our DFT code", "energy_above_hull_meV_per_atom": 105, "magnetic_order": "none"}, "run_times": {"this_property": ["Our DFT code, r²SCAN single point with Bader charges (4 atoms, 3,888 k-points): 26 s on 4 vCPUs (AMD EPYC)."]}}